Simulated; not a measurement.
{"series": "Wet etching by H₃O⁺ (hydrolysis), with 6 further water molecules: Si(OSiH₃)–OSiH₃, with OH or F on the centre", "what_changes": "the number of F groups on the centre", "about": "These values are gathered from the members' own records, and the series may have further members that aren't given here. A pair of members is compared in the methods that have both. The methods disagree on it if two put it in opposite orders, each by more than any stated margin, and it's otherwise too close to tell if one is within that margin. Signs are counted likewise. A percentage is null where the mean size is within the margin. Agreement between methods doesn't show that they're right.", "quantities": [{"quantity": "the free-energy barrier at 25 °C, in kJ/mol, as the largest rise from the separate reactants, their complex or an intermediate", "methods_and_checks": ["Each cluster is a free molecule, whose name gives the bond that breaks after a dash, or as atoms 1 and 2 of its SMILES, and one step's rate isn't a film's etch rate. The functionals' values are def2-TZVPD single points by PySCF 2.15.1, in SMD water unless another continuum is named, on B3LYP-D4's structures, which a learned potential proposed, and with B3LYP-D4's vibrations. Any CCSD(T) is Psi4 1.11's DLPNO, with MP2's correction to the basis limit and ωB97M-V's solvation. The separate reactants are the cluster alone, and the etchant with its waters, each at 1 mol/L but for water, which is pure. Every method's barrier is along the path whose top is the lowest found by ωB97M-V, though it may start from a minimum beside that path, and every method's highest free energy is on that same path, which needn't be the lowest by the other methods. These calculations missed their check against measurements. ωB97M-V's barriers are 13 kJ/mol (17%) off on average for molecules in water, and order 49 of 53 clearly different pairs rightly, but its differences are about as far off as the measured ones are large. Against films' etch rates it's 27 kJ/mol (30%) off for Si, Ge and their compounds, and 44 (54%) too low for metals' oxides. It orders only 24 of 35 clear pairs of films rightly, and wrongly makes nitride faster than silica in dilute HF, and Ge slower than Si in H₂O₂.", "H₃O⁺ has to stay beside the bond, and one of its own few waters attacks, so its barrier is probably higher than in a bath. ", "Water's own path also runs in such a bath, so a barrier above water's doesn't mean that this etchant slows the step."], "members": [{"member": "Si(OSiH₃)(OH)₂–OSiH₃", "note": "Associative.", "PBE0-D3(BJ)": 83.7, "r²SCAN-D4": 77.9, "LC-ωPBE-D3(BJ)": 85.4, "ωB97M-V in C-PCM": 92.3}, {"member": "Si(OSiH₃)F₂–OSiH₃", "note": "Associative.", "PBE0-D3(BJ)": 64.8, "r²SCAN-D4": 58.1, "LC-ωPBE-D3(BJ)": 68.4, "ωB97M-V in C-PCM": 76.4}]}, {"quantity": "the path's highest free energy above the separate reactants at 25 °C, in kJ/mol", "methods_and_checks": ["Each cluster is a free molecule, whose name gives the bond that breaks after a dash, or as atoms 1 and 2 of its SMILES, and one step's rate isn't a film's etch rate. The functionals' values are def2-TZVPD single points by PySCF 2.15.1, in SMD water unless another continuum is named, on B3LYP-D4's structures, which a learned potential proposed, and with B3LYP-D4's vibrations. Any CCSD(T) is Psi4 1.11's DLPNO, with MP2's correction to the basis limit and ωB97M-V's solvation. The separate reactants are the cluster alone, and the etchant with its waters, each at 1 mol/L but for water, which is pure. Every method's barrier is along the path whose top is the lowest found by ωB97M-V, though it may start from a minimum beside that path, and every method's highest free energy is on that same path, which needn't be the lowest by the other methods. These calculations missed their check against measurements. ωB97M-V's barriers are 13 kJ/mol (17%) off on average for molecules in water, and order 49 of 53 clearly different pairs rightly, but its differences are about as far off as the measured ones are large. Against films' etch rates it's 27 kJ/mol (30%) off for Si, Ge and their compounds, and 44 (54%) too low for metals' oxides. It orders only 24 of 35 clear pairs of films rightly, and wrongly makes nitride faster than silica in dilute HF, and Ge slower than Si in H₂O₂.", "H₃O⁺ has to stay beside the bond, and one of its own few waters attacks, so its barrier is probably higher than in a bath. ", "Water's own path also runs in such a bath, so a barrier above water's doesn't mean that this etchant slows the step."], "members": [{"member": "Si(OSiH₃)(OH)₂–OSiH₃", "PBE0-D3(BJ)": 83.7, "r²SCAN-D4": 77.9, "LC-ωPBE-D3(BJ)": 85.4, "ωB97M-V in C-PCM": 92.3}, {"member": "Si(OSiH₃)F₂–OSiH₃", "PBE0-D3(BJ)": 64.8, "r²SCAN-D4": 58.1, "LC-ωPBE-D3(BJ)": 68.4, "ωB97M-V in C-PCM": 76.4}]}]}